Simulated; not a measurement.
{"property": "how strain changes a point defect's energies", "host": "bixbyite Y2O3", "formula": "Y2O3", "defect": "Si on a site of Y paired with Si on a site of Y", "symbol": "Si_Y–Si_Y", "method": "Plane-wave PAW DFT, in a supercell of 160 sites with one k-point away from Γ, Gaussian smearing of 0.01 eV and no symmetry, at 0 K and without vibrations, dispersion or spin–orbit coupling. Each charge starts from its own lowest site, structure and spin, which a search of many sites, rebonded shapes and random moves had found in r²SCAN and HSE06, without strain and with an older build. HSE06 relaxed the atoms to 0.005 eV/Å without strain, and to 0.01 at each strain of the series. DD-r²SCAN and r²SCAN each moved the atoms again, without strain. Each method has its own lattice and elastic constants, and its cutoff's middle is 510 eV in HSE06, 570 eV in DD-r²SCAN and 570 eV in r²SCAN. DD-r²SCAN is a dielectric-dependent global hybrid on r²SCAN, whose 26.7% of exact exchange is the inverse of r²SCAN's optical permittivity. Each relaxed cell was searched for lower electronic states. A strained one starts from the unstrained structure and magnetic order, so another form may come lower under strain. Dipoles come from the stress less the perfect supercell's, averaged over the defect's own symmetry. Charged formation energies have Kumagai and Oba's correction, with r²SCAN's static permittivity and its slope in the strain. Their dipoles take the band edge's own slope, in place of the program's estimated offset.", "known_error": "Against measurements, and as a share of their mean size, HSE06 missed the volumes of 12 dopants in Si, Ge, GaAs and diamond by 20% on average, the pressure shifts of 16 levels in Si, Ge, GaAs and InP by 19%, and the traceless dipoles of 6 defects in Si and diamond by 26%, with every clear sign right. Most of those levels' shifts are largely the band's own. No other host was checked, and so no oxide or nitride.", "definitions": "Strain and stress are positive in tension. The conventional cell's a lies along x and its b in the plane of x and y, and tensors are listed as xx, yy, zz, yz, xz and xy. The elastic dipole is minus the formation energy's slope in the strain, with the atoms' chemical potentials fixed. The relaxation volume is that energy's slope in the pressure, where 1 Å³ is 6.24 meV/GPa. It's the crystal's change of volume at a fixed number of sites. An atom's listed neighbours are only its nearest, and may leave out bonds that are over about a tenth longer. A charged defect's values depend on where its electrons go, and have the Fermi level tied to the valence band's top unless they name the conduction band. Where a strain splits either edge, dipoles and slopes take its mean, while the series takes the highest valence state and the lowest conduction one. Under biaxial strain the crystal is a film on the named plane with a free face, and under uniaxial stress a bar along the named direction with free sides, both by linear elasticity. Slopes are for the printed orientation under each equivalent plane or direction. The series takes at each sign the one that lowers the energy most, as if the defect could turn. The values hold only for the printed form and its copies under the host's symmetry. Any form on an unlike site or along an unlike bond wasn't strained, though it can lie close in energy and have slopes of the other sign.", "notes": ["By the search it can also take the charge -2, 0, +3 and +4, at which it wasn't strained."], "host_crystal": {"space_group": "Ia-3", "a_b_c_Å": {"HSE06": [10.587, 10.587, 10.587], "DD-r²SCAN": [10.566, 10.566, 10.566], "r²SCAN": [10.609, 10.609, 10.609]}, "volume_per_atom_Å3": {"HSE06": 14.83, "DD-r²SCAN": 14.75, "r²SCAN": 14.93}, "bulk_modulus_GPa": {"HSE06": 149, "DD-r²SCAN": 156, "r²SCAN": 149}, "elastic_constants_in_HSE06_GPa": {"C11": 226, "C12": 110, "C44": 76}, "band_gap_eV": {"HSE06": 5.69, "DD-r²SCAN": 6.87, "r²SCAN": 4.67}, "gap_under_pressure_meV_per_GPa": {"HSE06": 28.9, "DD-r²SCAN": 29.2, "r²SCAN": 27.2}, "dipole_to_add_per_unit_charge_for_the_conduction_band_in_HSE06_eV": [4.3, 4.3, 4.3, 0.0, 0.0, 0.0]}, "states": [{"charge": 2, "net_spin_μB": 0, "structure_in_HSE06": {"point_group_within_0.1_Å": "1", "in_words": "One Si has 4 O at 1.66 to 1.69 Å, and lies 0.42 Å from a site of Y, which in the perfect crystal has 6 neighbours at a mean 2.28 Å. One Si has 4 O at 1.65 to 1.69 Å, and lies 0.41 Å from a site of Y, which in the perfect crystal has 6 neighbours at a mean 2.28 Å. The host's other largest moves are O by 0.83 Å, O by 0.77 Å, O by 0.77 Å and O by 0.77 Å.", "nearest_atoms_Å": ["Si -0.05 -1.37 1.38", "Si 0.05 1.37 -1.38", "O 1.24 0.56 -0.57", "O -1.24 -0.47 0.66", "O -0.85 2.34 -0.33", "O -0.92 -2.34 2.43", "O 1.03 -2.27 0.46", "O -0.83 0.28 -2.30", "O 0.99 2.39 -2.34", "O 0.92 -0.41 2.37"]}, "Bader_charges_and_volumes_in_HSE06": "Si +3.27 e and 3.1 Å³; Si +3.27 e and 3.1 Å³; the perfect host's O -1.49 e and 16.2 Å³; the perfect host's Y +2.23 e and 12.8 Å³", "elastic_dipole_eV": {"HSE06": [-30.0, -18.4, -21.7, -5.1, 1.7, 1.3], "DD-r²SCAN": [-32.6, -20.6, -24.0, -5.4, 1.8, 1.5], "r²SCAN": [-30.6, -19.3, -22.6, -5.1, 1.6, 1.5]}, "relaxation_volume_Å3": {"HSE06": -25.2, "DD-r²SCAN": -26.4, "r²SCAN": -26.0}, "relaxation_volume_with_the_Fermi_level_at_the_conduction_band_Å3": {"HSE06": -15.9, "DD-r²SCAN": -17.0, "r²SCAN": -17.3}, "slopes_of_the_formation_energy": {"meV_per_%_of_biaxial_strain": {"(0 0 1)": {"HSE06": 272, "DD-r²SCAN": 291, "r²SCAN": 272}, "(0 1 0)": {"HSE06": 338, "DD-r²SCAN": 360, "r²SCAN": 338}, "(1 0 0)": {"HSE06": 107, "DD-r²SCAN": 121, "r²SCAN": 112}}, "meV_per_%_of_strain_under_uniaxial_stress": {"[1 1 0]": {"HSE06": 93, "DD-r²SCAN": 100, "r²SCAN": 92}, "[1 -1 0]": {"HSE06": 125, "DD-r²SCAN": 136, "r²SCAN": 127}, "[1 0 -1]": {"HSE06": 156, "DD-r²SCAN": 167, "r²SCAN": 155}, "[1 0 1]": {"HSE06": 115, "DD-r²SCAN": 124, "r²SCAN": 116}, "[0 1 -1]": {"HSE06": -18, "DD-r²SCAN": -15, "r²SCAN": -17}, "[0 1 1]": {"HSE06": 104, "DD-r²SCAN": 113, "r²SCAN": 106}}}}], "agreement_of_the_methods": "Each of the defect's volumes and slopes has 3 methods. Of the 11 that aren't close to zero, they agree on every sign, and their range is a median 8% of the largest size.", "series_in_HSE06": {"hydrostatic_pressure": {"volume_change_%": [-1.5, 0.0, 1.5], "pressure_GPa": [2.31, 0.0, -2.16], "band_gap_eV": [5.75, 5.685, 5.621], "charge_+2": {"change_in_formation_energy_meV": [-358, 0, 326], "the_same_at_the_conduction_band_meV": [-229, 0, 197], "mean_distance_from_Si_to_its_4_nearest_O_Å": [1.673, 1.675, 1.679]}}, "biaxial_strain_on_(0 0 1)_unless_another_is_named": {"strain_%": [-2.0, -1.0, 0.0, 1.0, 2.0], "stress_GPa": [-4.82, -2.34, 0.0, 2.22, 4.31], "volume_change_per_unit_strain": 1.02, "band_gap_eV": [5.732, 5.714, 5.685, 5.617, 5.537], "rise_of_the_valence_top_beyond_its_mean_slope_meV": [33, 13, 0, 23, 56], "charge_+2": {"plane": ["(0 1 0)", "(0 1 0)", null, "(1 0 0)", "(1 0 0)"], "change_in_formation_energy_meV": [-674, -326, 0, 131, 252], "the_same_at_the_conduction_band_meV": [-581, -268, 0, -6, -45], "mean_distance_from_Si_to_its_4_nearest_O_Å": [1.67, 1.672, 1.675, 1.676, 1.676]}}, "uniaxial_stress_along_[1 1 0]_unless_another_is_named": {"strain_%": [-1.0, 0.0, 1.0], "stress_GPa": [-1.86, 0.0, 1.8], "volume_change_per_unit_strain": 0.41, "band_gap_eV": [5.696, 5.685, 5.658], "rise_of_the_valence_top_beyond_its_mean_slope_meV": [5, 0, 8], "charge_+2": {"direction": ["[1 0 -1]", null, "[0 1 -1]"], "change_in_formation_energy_meV": [-153, 0, -9], "the_same_at_the_conduction_band_meV": [-131, 0, -63], "mean_distance_from_Si_to_its_4_nearest_O_Å": [1.675, 1.675, 1.675]}}}, "run_times": ["HSE06 relaxation and search for lower states of the perfect supercell, in the DFT code (160 atoms): 39 s on one H200.", "HSE06 relaxation and search for lower states, in the DFT code (160 atoms): 41 s on one H100.", "HSE06 relaxations and searches for lower states under strain of the perfect supercell, in the DFT code, 2 runs (160 atoms): 66 to 134 s each on one H200.", "HSE06 relaxations and searches for lower states under strain of the perfect supercell, in the DFT code, 3 runs (160 atoms): 72 to 123 s each on one H100.", "HSE06 relaxations and searches for lower states under strain, in the DFT code (160 atoms): 301 s on one H100.", "DD-r²SCAN relaxation and search for lower states of the perfect supercell, in the DFT code (160 atoms): 51 s on one H200.", "DD-r²SCAN relaxation and search for lower states, in the DFT code (160 atoms): 61 s on one H100.", "r²SCAN relaxation and search for lower states of the perfect supercell, in the DFT code (160 atoms): 117 s on 16 vCPUs (AMD EPYC).", "r²SCAN relaxation and search for lower states, in the DFT code (160 atoms): 321 s on 16 vCPUs (Intel Xeon 6975P-C)."]}